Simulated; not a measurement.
{"material": "amorphous Si₅₉Al₂₉Y₇Ti₅ oxynitride with 28% N", "family": "silicate, aluminate and oxynitride glasses", "design": {"Al": 29, "Mg": 0, "Sr": 0, "La": 0, "Y": 7, "Sc": 0, "Ta": 0, "Ti": 5, "nitrogen": 28}, "nominal_atomic_percent": {"Si": 22.72, "Al": 11.17, "Y": 2.7, "Ti": 1.93, "O": 44.27, "N": 17.22}, "method": "One small cell of this glass, which a learned potential quenched from the melt. r²SCAN in the DFT code relaxed the atoms without spin, in a cell whose volume the potential had set, and HSE06 was run on the result. A gap lies between a cell's highest filled and lowest empty levels at Γ, so tail and defect states count. The formation energy is from the elements' crystals and O₂ and N₂ molecules, with no correction. The quench is many orders of magnitude faster than any real melt's, and the glass has no hydrogen or pores, so a deposited film may be denser or lighter. This composition may crystallise, unmix or lose nitrogen when it is really melted.", "check_against_measurements": "None of these values has been checked against measurements.", "atoms_in_the_cell": {"Al": 9, "N": 13, "O": 35, "Si": 18, "Ti": 1, "Y": 2}, "shows_crystalline_order": false, "formation_energy_ev_per_atom": -2.45, "r2scan_gap_ev": 2.231, "hse06_gap_ev": 3.365, "relaxation": {"converged": true, "steps": 16, "energy_change_ev": -0.154, "largest_force_left_ev_per_angstrom": 0.05}, "structure_from_the_learned_potential": {"cubic_cell_side_angstrom": 9.964, "positions_angstrom": {"Al": [[2.219, 1.436, 5.654], [4.956, 0.452, 1.148], [2.13, 1.998, 2.691], [2.806, 6.786, 0.108], [9.208, 7.198, 6.791], [8.048, 7.563, 9.274], [1.205, 5.458, 2.894], [6.161, 3.244, 0.624], [6.677, 3.035, 4.643]], "N": [[1.34, 9.957, 8.797], [4.721, 9.942, 5.021], [9.787, 5.478, 6.798], [1.964, 9.79, 4.791], [2.569, 5.017, 6.664], [0.773, 4.498, 4.372], [7.439, 8.993, 0.186], [3.439, 1.337, 7.181], [6.897, 1.007, 8.046], [7.523, 6.576, 7.713], [5.899, 6.899, 2.665], [3.04, 5.88, 2.282], [2.393, 7.347, 8.319]], "O": [[4.734, 6.133, 7.514], [1.211, 0.928, 1.403], [6.431, 1.488, 0.67], [0.56, 7.124, 3.412], [5.815, 9.311, 2.124], [5.791, 3.419, 8.799], [8.397, 2.855, 4.672], [2.115, 3.54, 1.953], [0.908, 2.757, 6.081], [7.486, 4.074, 1.287], [0.638, 1.826, 3.635], [3.35, 7.543, 5.769], [6.011, 4.591, 4.359], [4.03, 0.523, 9.634], [9.037, 1.32, 9.755], [3.222, 2.252, 4.366], [9.049, 8.095, 5.363], [3.4, 8.247, 3.267], [7.889, 6.691, 0.849], [8.326, 8.443, 2.805], [5.646, 8.615, 7.335], [8.974, 4.986, 9.325], [4.646, 3.611, 1.308], [1.896, 2.27, 9.229], [8.112, 6.064, 3.91], [1.334, 7.846, 0.588], [9.617, 7.938, 8.394], [9.949, 5.164, 1.708], [5.894, 2.463, 6.231], [6.146, 6.967, 5.384], [3.729, 0.971, 2.396], [7.919, 3.629, 7.374], [4.167, 7.645, 0.761], [3.019, 5.01, 9.801], [5.878, 1.969, 3.549]], "Si": [[8.585, 5.172, 0.944], [2.792, 0.886, 8.677], [8.514, 5.049, 7.799], [1.18, 8.293, 8.96], [3.153, 6.557, 7.04], [4.498, 1.269, 3.887], [6.699, 2.629, 7.652], [0.693, 1.208, 9.849], [6.467, 6.08, 4.046], [1.079, 4.62, 6.026], [3.355, 8.862, 4.832], [0.01, 2.98, 4.542], [4.242, 7.164, 2.317], [7.503, 0.631, 9.624], [6.98, 8.21, 1.799], [8.984, 7.41, 3.9], [6.0, 7.057, 6.982], [3.297, 4.448, 1.386]], "Ti": [[5.247, 0.404, 6.862]], "Y": [[1.261, 9.083, 2.725], [3.611, 3.717, 8.094]]}}, "structure_relaxed_by_dft": {"cubic_cell_side_angstrom": 9.964, "positions_angstrom": {"Al": [[2.195, 1.443, 5.655], [4.907, 0.454, 1.147], [2.154, 2.026, 2.685], [2.796, 6.806, 0.152], [9.171, 7.207, 6.796], [8.037, 7.534, 9.323], [1.216, 5.506, 2.88], [6.217, 3.246, 0.629], [6.676, 3.058, 4.64]], "N": [[1.324, 9.938, 8.808], [4.68, 0.004, 5.051], [9.782, 5.491, 6.738], [1.924, 9.761, 4.863], [2.581, 5.0, 6.67], [0.82, 4.5, 4.338], [7.349, 8.951, 0.239], [3.413, 1.324, 7.174], [6.91, 0.984, 8.056], [7.533, 6.56, 7.728], [5.887, 6.953, 2.651], [3.039, 5.924, 2.253], [2.387, 7.326, 8.339]], "O": [[4.737, 6.133, 7.52], [1.216, 0.935, 1.4], [6.4, 1.47, 0.661], [0.517, 7.149, 3.393], [5.788, 9.443, 2.252], [5.815, 3.402, 8.793], [8.401, 2.897, 4.626], [2.203, 3.528, 1.9], [0.876, 2.795, 6.063], [7.615, 3.968, 1.265], [0.66, 1.814, 3.632], [3.359, 7.534, 5.785], [5.982, 4.605, 4.333], [3.992, 0.564, 9.642], [9.015, 1.263, 9.792], [3.208, 2.247, 4.372], [9.029, 8.097, 5.358], [3.365, 8.272, 3.298], [8.013, 6.556, 0.78], [8.289, 8.475, 2.837], [5.612, 8.598, 7.342], [9.073, 4.785, 9.244], [4.756, 3.704, 1.368], [1.853, 2.264, 9.202], [8.09, 6.058, 3.88], [1.311, 7.843, 0.604], [9.59, 7.944, 8.409], [0.087, 5.089, 1.649], [5.885, 2.426, 6.227], [6.158, 6.96, 5.384], [3.714, 0.992, 2.411], [7.877, 3.635, 7.257], [4.127, 7.775, 0.79], [3.124, 5.031, 9.803], [5.868, 1.986, 3.563]], "Si": [[8.696, 5.073, 0.855], [2.763, 0.885, 8.664], [8.542, 5.005, 7.756], [1.166, 8.272, 8.978], [3.159, 6.554, 7.057], [4.493, 1.29, 3.893], [6.707, 2.599, 7.64], [0.676, 1.193, 9.854], [6.46, 6.082, 4.025], [1.095, 4.605, 6.007], [3.328, 8.862, 4.867], [0.012, 3.003, 4.492], [4.213, 7.22, 2.318], [7.465, 0.597, 9.645], [6.902, 8.332, 1.898], [8.95, 7.407, 3.903], [6.008, 7.042, 6.981], [3.373, 4.478, 1.394]], "Ti": [[5.253, 0.371, 6.847]], "Y": [[1.206, 9.149, 2.798], [3.632, 3.711, 8.093]]}}, "run_times": ["a learned potential's quench at 7 K/ps in LAMMPS, 4 melts to a run, 4 runs (397 to 400 atoms): 5,214 to 5,446 s each on 4 vCPUs (AMD EPYC).", "a learned potential's quench of 6 small cells in LAMMPS (78 atoms): 355 s on 4 vCPUs (AMD EPYC).", "r²SCAN relaxation, 6 runs (78 to 80 atoms): 28 to 63 s each on 16 vCPUs (Intel Xeon).", "r²SCAN single point, 6 runs (78 to 80 atoms): 9 to 13 s each on 16 vCPUs (Intel Xeon).", "HSE06 single point, 6 runs (78 to 80 atoms): 20 to 30 s each on 16 vCPUs (AMD EPYC, Intel Xeon)."]}